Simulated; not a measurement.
{"material": "amorphous Si₅₉Al₄₁ oxide", "family": "silicate, aluminate and oxynitride glasses", "design": {"Al": 41, "Mg": 0, "Sr": 0, "La": 0, "Y": 0, "Sc": 0, "Ta": 0, "Ti": 0, "nitrogen": 0}, "nominal_atomic_percent": {"Si": 21.11, "Al": 14.67, "O": 64.22}, "method": "One small cell of this glass, which a learned potential quenched from the melt. r²SCAN in the DFT code relaxed the atoms without spin, in a cell whose volume the potential had set, and HSE06 was run on the result. A gap lies between a cell's highest filled and lowest empty levels at Γ, so tail and defect states count. The formation energy is from the elements' crystals and O₂ and N₂ molecules, with no correction. The quench is many orders of magnitude faster than any real melt's, and the glass has no hydrogen or pores, so a deposited film may be denser or lighter. This composition may crystallise or unmix when it is really melted.", "check_against_measurements": "None of these values has been checked against measurements.", "atoms_in_the_cell": {"Al": 12, "O": 52, "Si": 17}, "shows_crystalline_order": false, "formation_energy_ev_per_atom": -2.978, "r2scan_gap_ev": 4.606, "hse06_gap_ev": 5.735, "relaxation": {"converged": true, "steps": 6, "energy_change_ev": -0.088, "largest_force_left_ev_per_angstrom": 0.017}, "structure_from_the_learned_potential": {"cubic_cell_side_angstrom": 10.389, "positions_angstrom": {"Al": [[0.759, 2.118, 6.049], [7.423, 1.26, 2.058], [1.01, 9.931, 1.301], [2.168, 6.271, 8.491], [9.082, 1.806, 7.764], [9.805, 6.725, 6.954], [4.955, 2.62, 3.83], [1.117, 5.145, 5.695], [7.872, 1.693, 5.322], [9.661, 8.068, 2.091], [4.379, 1.873, 9.338], [9.666, 0.317, 3.959]], "O": [[9.162, 7.57, 0.535], [9.792, 8.36, 6.47], [5.875, 2.197, 2.306], [5.202, 3.187, 10.205], [7.39, 5.297, 4.056], [9.018, 5.006, 0.234], [2.724, 8.439, 6.032], [5.69, 4.309, 6.787], [8.527, 10.295, 5.331], [5.802, 6.665, 7.929], [1.004, 6.31, 9.993], [10.32, 3.031, 1.131], [6.354, 8.628, 9.612], [3.563, 1.665, 4.086], [3.532, 5.298, 8.069], [9.738, 4.362, 3.327], [5.089, 0.499, 10.106], [5.595, 6.79, 2.751], [2.706, 7.885, 8.662], [1.943, 6.248, 4.672], [4.929, 4.337, 3.673], [0.992, 5.975, 7.261], [9.913, 9.795, 2.464], [0.876, 0.054, 10.054], [4.739, 1.994, 7.631], [1.219, 5.354, 1.899], [2.654, 1.943, 9.506], [4.765, 9.087, 7.52], [1.6, 3.539, 5.762], [3.555, 7.978, 3.619], [7.119, 10.169, 1.291], [9.655, 5.615, 5.538], [7.24, 8.644, 7.024], [4.371, 6.394, 5.741], [0.88, 1.02, 4.535], [6.461, 4.733, 1.612], [8.356, 1.479, 3.515], [2.066, 0.438, 2.276], [4.83, 8.9, 1.414], [9.409, 2.301, 5.983], [7.346, 2.103, 7.131], [7.75, 2.647, 0.852], [2.438, 10.321, 7.829], [9.24, 7.045, 3.365], [9.07, 6.502, 8.475], [0.631, 1.616, 7.755], [8.886, 0.082, 7.938], [3.322, 6.779, 1.218], [6.096, 2.225, 5.149], [1.083, 8.086, 1.585], [9.136, 2.905, 9.066], [1.659, 2.999, 2.973]], "Si": [[6.166, 3.283, 1.04], [4.329, 7.634, 2.242], [3.151, 7.237, 5.016], [1.731, 6.646, 1.118], [3.151, 8.927, 7.532], [6.053, 8.264, 8.061], [9.563, 6.378, 9.964], [4.813, 5.641, 7.142], [0.558, 3.949, 2.33], [2.12, 1.514, 3.439], [8.638, 9.421, 6.773], [5.871, 2.7, 6.793], [9.1, 3.409, 0.146], [5.85, 9.667, 0.39], [6.063, 5.305, 3.1], [8.974, 5.622, 4.03], [1.629, 0.891, 8.874]]}}, "structure_relaxed_by_dft": {"cubic_cell_side_angstrom": 10.389, "positions_angstrom": {"Al": [[0.75, 2.126, 6.045], [7.391, 1.269, 2.06], [1.032, 9.923, 1.282], [2.206, 6.277, 8.484], [9.082, 1.793, 7.761], [9.838, 6.742, 6.956], [4.931, 2.635, 3.842], [1.16, 5.153, 5.694], [7.844, 1.697, 5.337], [9.678, 8.049, 2.09], [4.359, 1.892, 9.337], [9.651, 0.315, 3.961]], "O": [[9.167, 7.566, 0.532], [9.8, 8.37, 6.453], [5.851, 2.213, 2.309], [5.185, 3.214, 10.204], [7.393, 5.293, 4.079], [9.022, 5.004, 0.249], [2.712, 8.431, 6.043], [5.706, 4.324, 6.761], [8.506, 10.286, 5.322], [5.797, 6.653, 7.965], [1.026, 6.305, 9.991], [10.285, 3.001, 1.145], [6.37, 8.642, 9.604], [3.539, 1.674, 4.097], [3.534, 5.269, 8.041], [9.734, 4.346, 3.347], [5.066, 0.501, 10.097], [5.627, 6.806, 2.765], [2.734, 7.889, 8.663], [1.978, 6.247, 4.655], [4.919, 4.352, 3.694], [1.03, 6.01, 7.242], [9.915, 9.784, 2.463], [0.88, 0.032, 10.034], [4.729, 2.025, 7.633], [1.18, 5.349, 1.898], [2.633, 1.95, 9.518], [4.786, 9.089, 7.518], [1.601, 3.537, 5.75], [3.578, 8.005, 3.624], [7.091, 10.175, 1.297], [9.677, 5.617, 5.543], [7.256, 8.587, 7.027], [4.382, 6.423, 5.758], [0.866, 1.032, 4.52], [6.464, 4.734, 1.639], [8.346, 1.487, 3.511], [2.077, 0.448, 2.254], [4.814, 8.887, 1.386], [9.399, 2.294, 5.977], [7.339, 2.11, 7.125], [7.715, 2.649, 0.839], [2.484, 10.337, 7.831], [9.245, 7.029, 3.363], [9.091, 6.493, 8.474], [0.625, 1.592, 7.746], [8.852, 0.078, 7.926], [3.328, 6.743, 1.264], [6.078, 2.225, 5.151], [1.095, 8.071, 1.594], [9.141, 2.902, 9.067], [1.659, 3.003, 2.952]], "Si": [[6.136, 3.299, 1.043], [4.342, 7.633, 2.249], [3.172, 7.255, 5.021], [1.737, 6.631, 1.123], [3.176, 8.932, 7.526], [6.055, 8.25, 8.062], [9.569, 6.371, 9.964], [4.822, 5.646, 7.145], [0.532, 3.933, 2.325], [2.108, 1.515, 3.425], [8.623, 9.407, 6.774], [5.865, 2.715, 6.804], [9.077, 3.398, 0.145], [5.836, 9.672, 0.365], [6.068, 5.308, 3.121], [8.98, 5.613, 4.048], [1.641, 0.881, 8.865]]}}, "run_times": ["a learned potential's quench at 7 K/ps in LAMMPS, 4 melts to a run, 4 runs (397 to 402 atoms): 3,123 to 3,152 s each on 4 vCPUs (AMD EPYC).", "a learned potential's quench of 6 small cells in LAMMPS (81 atoms): 163 s on 4 vCPUs (AMD EPYC).", "r²SCAN relaxation, 6 runs (81 atoms): 20 to 29 s each on 16 vCPUs (AMD EPYC, Intel Xeon).", "r²SCAN single point, 6 runs (81 atoms): 6 to 12 s each on 16 vCPUs (AMD EPYC, Intel Xeon).", "HSE06 single point, 6 runs (81 atoms): 12 to 30 s each on 16 vCPUs (AMD EPYC, Intel Xeon)."]}